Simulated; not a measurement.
{"series": "The ideal strength of B2 crystals in shear on (1 2 3) along [1 1 -1]", "what_changes": "the crystal", "about": "These values are gathered from the members' own records, and the series may have further members that aren't given here. A pair of members is compared in the methods that have both. The methods disagree on it if two put it in opposite orders, each by more than any stated margin, and it's otherwise too close to tell if one is within that margin. Signs are counted likewise. A percentage is null where the mean size is within the margin. Agreement between methods doesn't show that they're right.", "quantities": [{"quantity": "the peak stress, in GPa", "methods_and_checks": ["The ideal strength is the first peak of the true stress against the engineering strain, along a path that keeps the cell's periodicity and the symmetry that the load leaves. It is an upper bound for a crystal with no defects, and real ones usually fail far below it. Each functional followed its own path in VASP 6.6.1 (a patched build). On the cases calculated so far, the main method missed its check against published measurements, most of them taken from abstracts or at second hand: a crystal's lowest limit in shear differed from the stress at an indenter's first pop-in by 38% (1.9 GPa) at the median of 22 crystals, and was the higher in 12, and the order was right in 83% of the pairs whose measurements differ by over 30%."], "members": [{"member": "B2 CoAl", "note": "At the highest stress, r²SCAN has a state with moments of up to 0.38 μB that is 9.6 meV an atom lower. On the same structure its stress is about 22.2 GPa, against 20.5 without spin. That order isn't included.", "r2SCAN": 20.5, "PBEsol": 17.2, "RPBE": 15.3}, {"member": "B2 NiAl", "r2SCAN": 12.2, "PBEsol": 11.6, "RPBE": 10.1}, {"member": "B2 RuAl", "note": "In r²SCAN the path becomes unstable at about 18.2% strain and 18.1 GPa, which is 87% of its highest stress, by a soft phonon at q = (0, 0.5, 0.5). Beyond that the crystal would leave this path. It may fail there, or turn into a less symmetric form that carries more, which wasn't followed. At the highest stress, r²SCAN has a state with moments of up to 0.38 μB that is 4.4 meV an atom lower. On the same structure its stress is about 19.2 GPa, against 20.9 without spin.", "r2SCAN": 20.9, "PBEsol": 20.0, "RPBE": 17.7}, {"member": "B2 RuSi", "note": "In r²SCAN the path becomes unstable at about 11.3% strain and 14.2 GPa, which is 73% of its highest stress, by a soft phonon at q = (0.5, 0, 0.5). Beyond that the crystal would leave this path. It may fail there, or turn into a less symmetric form that carries more, which wasn't followed.", "r2SCAN": 19.5, "PBEsol": 19.3, "RPBE": 16.4}], "agreement": {"margin": 0.2, "all methods": {"on_each_member's_sign": {"agree": 4, "disagree": 0}, "on_each_pair's_order": {"agree": 5, "disagree": 1}}, "PBEsol against r2SCAN": {"on_each_member's_sign": {"agree": 4, "disagree": 0}, "on_each_pair's_order": {"agree": 5, "disagree": 1}, "mean_difference": -1.25, "mean_absolute_difference_as_percent_of_the_mean_size": 6.8, "mean_absolute_difference_in_changes_between_members_as_percent_of_their_mean_size": 35.4}, "RPBE against r2SCAN": {"on_each_member's_sign": {"agree": 4, "disagree": 0}, "on_each_pair's_order": {"agree": 5, "disagree": 1}, "mean_difference": -3.4, "mean_absolute_difference_as_percent_of_the_mean_size": 18.6, "mean_absolute_difference_in_changes_between_members_as_percent_of_their_mean_size": 34.7}}}, {"quantity": "the strain at the peak, in per cent", "methods_and_checks": ["The ideal strength is the first peak of the true stress against the engineering strain, along a path that keeps the cell's periodicity and the symmetry that the load leaves. It is an upper bound for a crystal with no defects, and real ones usually fail far below it. Each functional followed its own path in VASP 6.6.1 (a patched build). On the cases calculated so far, the main method missed its check against published measurements, most of them taken from abstracts or at second hand: a crystal's lowest limit in shear differed from the stress at an indenter's first pop-in by 38% (1.9 GPa) at the median of 22 crystals, and was the higher in 12, and the order was right in 83% of the pairs whose measurements differ by over 30%."], "members": [{"member": "B2 CoAl", "note": "At the highest stress, r²SCAN has a state with moments of up to 0.38 μB that is 9.6 meV an atom lower. On the same structure its stress is about 22.2 GPa, against 20.5 without spin. That order isn't included.", "r2SCAN": 24.5, "PBEsol": 24.5, "RPBE": 24.5}, {"member": "B2 NiAl", "r2SCAN": 27.0, "PBEsol": 28.0, "RPBE": 28.0}, {"member": "B2 RuAl", "note": "In r²SCAN the path becomes unstable at about 18.2% strain and 18.1 GPa, which is 87% of its highest stress, by a soft phonon at q = (0, 0.5, 0.5). Beyond that the crystal would leave this path. It may fail there, or turn into a less symmetric form that carries more, which wasn't followed. At the highest stress, r²SCAN has a state with moments of up to 0.38 μB that is 4.4 meV an atom lower. On the same structure its stress is about 19.2 GPa, against 20.9 without spin.", "r2SCAN": 26.0, "PBEsol": 25.8, "RPBE": 24.5}, {"member": "B2 RuSi", "note": "In r²SCAN the path becomes unstable at about 11.3% strain and 14.2 GPa, which is 73% of its highest stress, by a soft phonon at q = (0.5, 0, 0.5). Beyond that the crystal would leave this path. It may fail there, or turn into a less symmetric form that carries more, which wasn't followed.", "r2SCAN": 24.5, "PBEsol": 24.5, "RPBE": 24.5}], "agreement": {"margin": 2.0, "all methods": {"on_each_member's_sign": {"agree": 4, "disagree": 0}, "on_each_pair's_order": {"agree": 2, "disagree": 0, "too_close_to_tell": 4}}, "PBEsol against r2SCAN": {"on_each_member's_sign": {"agree": 4, "disagree": 0}, "on_each_pair's_order": {"agree": 2, "disagree": 0, "too_close_to_tell": 4}, "mean_difference": 0.2, "mean_absolute_difference_as_percent_of_the_mean_size": 1.2, "mean_absolute_difference_in_changes_between_members_as_percent_of_their_mean_size": null}, "RPBE against r2SCAN": {"on_each_member's_sign": {"agree": 4, "disagree": 0}, "on_each_pair's_order": {"agree": 2, "disagree": 0, "too_close_to_tell": 4}, "mean_difference": -0.125, "mean_absolute_difference_as_percent_of_the_mean_size": 2.5, "mean_absolute_difference_in_changes_between_members_as_percent_of_their_mean_size": null}}}]}